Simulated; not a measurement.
{"formula": "Y2Ag2Si3", "space_group": "Cmcm", "property": "electric field gradients and quadrupole couplings", "method": {"name": "r²SCAN", "program": "dft", "known_error": "In our tests on 74 crystals, 83 quadrupole couplings of various elements lay typically 10% from the measured ones, and within 25% four times in five, though small ones can be far off."}, "notes": ["The gradients are for atoms at rest. Vzz is the tensor's principal value of largest size. A site's number counts its element's sites in the structure's order."], "caution": "Some of these results are doubtful; see the notes after them.", "values": {"sites": {"Y1": {"Vzz_1e21_V_per_m2": 2.36, "asymmetry": 0.68}, "Y2": {"Vzz_1e21_V_per_m2": 2.72, "asymmetry": 0.07}, "Ag": {"Vzz_1e21_V_per_m2": -3.1, "asymmetry": 0.37, "Vzz_axis": "at 55° to its shortest bond (to Si)"}, "Si1": {"Vzz_1e21_V_per_m2": 2.65, "asymmetry": 0.87}, "Si2": {"Vzz_1e21_V_per_m2": 1.99, "asymmetry": 0.94}}}, "structure": {"cell": {"a": 4.279, "b": 18.066, "c": 6.945}, "sites": [["Y", "4c", 0, 0.0517, 0.25], ["Y", "4c", 0, 0.8474, 0.25], ["Ag", "8f", 0, 0.3124, 0.5522], ["Si", "4c", 0, 0.2222, 0.25], ["Si", "8f", 0, 0.4429, 0.0772]], "relaxed_in": "r²SCAN", "starting_structure": "a guess, made by putting other elements into another crystal's structure, and relaxing or resizing it with learned potentials"}, "ground_state": {"method": "r²SCAN", "program": "dft", "energy_above_hull_meV_per_atom": 0, "magnetic_order": "none"}, "notes_on_the_results": {"notes": ["By Löwdin's projections, Ag's d orbitals hold 9.72 electrons, and dxy + dx²−y² − (dxz + dyz)/2 − dz² is +0.01, with z along the axis of Vzz. These counts move charge from anions to cations, so they compare only between sites with like neighbours, and to about 0.03 electron. A positive imbalance makes Vzz more positive, but uneven p orbitals, which aren't counted, often outweigh it.", "At Y1, Y2, Si1 and Si2, a coarser mesh of k-points may change the gradient by up to a quarter, or by 0.04 × 10²¹ V/m² where it is small.", "Where the asymmetry is near 1, Vzz's sign and axis say little."]}, "run_times": {"this_property": ["r²SCAN single point with electric field gradients, 2 runs (14 atoms): 9 s (360 k-points) and 15 s (756 k-points) on 16 vCPUs (AMD EPYC).", "r²SCAN single point (14 atoms, 360 k-points): 15 s on 16 vCPUs (AMD EPYC).", "Together these used 10 vCPU-minutes."]}}